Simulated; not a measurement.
{"material": "Pm-3m CuAu₃(110) on F-43m CdS(110)", "family": "metals on semiconductors and insulators", "design": {"substrate": "CdS F-43m", "film": "CuAu3", "fit": 1}, "method": "One abrupt interface between two stoichiometric slabs in vacuum, at 0 K, with the film strained to the substrate. Indices are on the axes of each space group's standard setting. Each crystal was relaxed beforehand in r²SCAN+rVV10 in VASP. The learned potential PET-MAD ranked its faces and endings, and with D3 chose the arrangement, and but for magnetic metals and some other magnets set the film's thinning and inner displacements and each slab's far face, which DFT holds as they are. r²SCAN+rVV10 in our DFT code (PAW, 480 eV, dipole correction) relaxed up to 6 Å on each side of the interface, and the same atoms of each slab alone, for up to three pairs of endings. The values are those of the pair with the highest work of separation less the cost of its two cuts, which is the potential's less what the bare slabs gain in DFT. Band edges are those of the unstrained bulk crystals in HSE06, plus any spin–orbit shift from r²SCAN in VASP, lined up by the atoms' potentials in each slab's middle, and followed to the interface along any field there.", "check_against_measurements": {"summary": "The barriers were compared with published measurements on 249 pairs, whatever face was measured and with a pair's two barriers related by its measured gap, and were 0.45 eV off for electrons and 0.53 for holes (root mean square), with the largest misses on wide gaps. Their differences between two substrates under one metal beat predicting none, though for electrons only narrowly without the gaps of over 5 eV, but those between two metals on one substrate didn't: they were 0.44 eV off against 0.38, though 70% of those measured at 0.2 eV or more had the right sign. The works were compared with those of 62 pairs, mostly from liquid drops on ceramics or glass and then raised by 28% (the median by which the solid metals' calculated surface energies exceed their liquids' measured surface tensions), and were 0.76 J/m² too high on average, most of all on nitrides, SiC and diamond, and their differences were worse than predicting none (1.04 against 0.54 J/m²). The dipole is unchecked. Where two metals' barriers were calculated to differ by 0.65 eV or more, the measured difference was typically a third of that, so a ranking of metals is the calculation's, and may not hold in real contacts. The 25 electron barriers that were calculated at 0.6 eV or less, with 1.5 eV or more for holes, were 0.5 eV too low on average. About a fifth of the library was added after this comparison: most of its magnets, ordered alloys and semimetals, every crystal of over 24 atoms, and those with Pr, Nd or a noble gas. Eleven electron barriers with those metals, seven of them Cr's, were then 0.77 eV off, or 0.43 without Cr on BN, which was 2.2 eV too low. Three more were stopped unfinished.", "properties": {"electron barrier": {"bar": "missed, with an error in a change of substrate of 0.63 eV, against a bar of 0.40 and 1.31 for predicting no change", "least_change_taken_as_resolved": "0.65 eV"}, "hole barrier": {"bar": "missed, with an error in a change of substrate of 0.80 eV, against a bar of 0.40 and 1.71 for predicting no change", "least_change_taken_as_resolved": "0.8 eV"}}, "failed": {"a barrier's change between two metals on one substrate": "an error of 0.44 eV, against a bar of 0.40 and 0.38 for predicting no change", "work of separation": "an error in a change of 1.04 J/m², against a bar of 0.45 and 0.54 for predicting no change"}}, "known_limit": "Against measurements of liquid metals on crystals with a gap, this method's works of separation did worse than predicting no change. They are those of ideal, clean faces, and can be many times the measured ones, above all on diamond, SiC and nitrides. Our DFT code often warns that a k-mesh, which is shifted off Γ, lacks the crystal's symmetry. For 107 bulk crystals with that warning, the HSE06 gaps were within 0.1 eV of VASP's. Its effect on the slabs is untested.", "warnings": ["Nothing tests how far the two crystals would react in time, or whether this interface could be grown. Other faces, endings or oxygen contents can give very different values."], "substrate": {"formula": "CdS", "space_group": "F-43m", "lattice_lengths_A": [5.862, 5.862, 5.862], "face": "(110)", "cells_in_the_ending": 1, "outer_planes_before_relaxing": "CdS, CdS at 2.1 Å", "on_the_relaxed_bare_face": "each element's outermost atom lies at a depth of 0.0 Å for S and 0.7 Å for Cd", "hse06_gap_eV": 2.11, "r2scan_rvv10_gap_without_spin_orbit_coupling_eV": 1.5, "spin_orbit_coupling_included": true, "bare_ionisation_energy_eV": 6.69, "bare_electron_affinity_eV": 4.58}, "film": {"formula": "CuAu3", "space_group": "Pm-3m", "lattice_lengths_A": [3.999, 3.999, 3.999], "face": "(110)", "cells_in_the_ending": 1, "outer_planes_before_relaxing": "CuAu, Au₂ at 1.4 Å, CuAu at 2.8 Å", "on_the_relaxed_bare_face": "each element's outermost atom lies at a depth of 0.0 Å for Au and 0.0 Å for Cu", "note": "The lattice lengths are the unstrained crystal's, and the bare levels the strained film's.", "bare_work_function_eV": 4.66}, "fit": "1 cell of CuAu₃(110) on 1 of CdS(110), with [001] along [1-10], in 24.3 Å² and 42 atoms; the film is strained by +3.7% and +3.7% in the plane and −2.9% along its normal", "values": {"electron_barrier_eV": 0.72, "hole_barrier_eV": 1.39, "work_of_separation_J_per_m2": 1.39, "shortest_distance_across_A": 2.19, "interface_dipole_eV": -0.65}, "standard_errors": {}, "definitions": {"electron_barrier_eV": "The substrate's conduction edge less the Fermi level.", "hole_barrier_eV": "The Fermi level less the substrate's valence edge.", "work_of_separation_J_per_m2": "The energy to part the interface into two relaxed slabs, with the film still strained.", "shortest_distance_across_A": "The shortest distance between an atom of the substrate and one of the film.", "interface_dipole_eV": "How far joining raises the film's levels against the substrate's, from where a common vacuum level puts them."}, "search": ["the learned potential PET-MAD, with D3's dispersion, relaxed 32 placings of 3 pairs of endings, and has a work of separation of 1.40 J/m² for this one", "CdS ends, before relaxing and in one cell of its face, in CdS, CdS at 2.1 Å", "CuAu₃ ends, before relaxing and in one cell of its face, in CuAu, Au₂ at 1.4 Å, CuAu at 2.8 Å"], "other_endings": ["in the same DFT with CuAu₃ ending in Au, CuAu at 1.4 Å, Au₂ at 2.8 Å (the cut goes through a plane of Au₂, and leaves it partly filled, with Au), which ranks 0.17 J/m² behind: electron barrier 0.35 eV, hole barrier 1.76 eV, dipole −0.18 eV and work of separation 1.38 J/m², with a bare work function of 4.75 eV for CuAu₃ and Cu–S nearest across (its joined cell's furthest atom, of Cd, moved 0.43 Å)", "in the same DFT with CuAu₃ ending in Au₂, CuAu at 1.4 Å, Au₂ at 2.8 Å, which ranks 0.20 J/m² behind: electron barrier 0.61 eV, hole barrier 1.50 eV, dipole −0.30 eV and work of separation 1.20 J/m², with a bare work function of 4.89 eV for CuAu₃ and Au–S nearest across (its joined cell's furthest atom, of Au, moved 0.38 Å)"], "bonding": "shortest distance across 2.19 Å (Cu–S, the film's atom first); contacts within 1.17 times their covalent radii and 0.7 Å of both atoms' shortest: Cu–S 4.1 per nm² at 2.19 Å, Au–Cd 12.3 per nm² at 2.90–2.92 Å", "structure": {"cell_A": [[4.145, 0.0, 0.0], [0.0, 5.862, 0.0], [0.0, 0.0, 48.0]], "symbols": "Cd S Cd S Cd S Cd S Cd S Cd S Cd S Cd S Cd S Cd S Cd S Au Au Cu Au Au Au Cu Au Au Au Cu Au Au Au Cu Au Au Au Cu Au", "substrate_atoms": 22, "positions_from_the_learned_potential_A": [[0.01, 0.44, 7.25], [2.08, 1.59, 6.6], [2.08, 2.96, 8.7], [0.01, 4.42, 8.87], [0.0, 0.05, 10.93], [2.08, 1.51, 10.84], [2.07, 2.93, 12.94], [0.0, 4.4, 12.94], [0.0, 0.0, 15.02], [2.07, 1.47, 15.02], [2.07, 2.93, 17.09], [0.0, 4.4, 17.09], [0.0, 0.0, 19.16], [2.07, 1.47, 19.16], [2.07, 2.93, 21.23], [0.0, 4.4, 21.23], [4.13, 5.85, 23.32], [2.06, 1.44, 23.27], [2.05, 2.95, 25.29], [4.12, 4.37, 25.39], [4.11, 5.72, 27.54], [2.04, 1.37, 27.27], [4.11, 3.29, 41.4], [4.11, 0.53, 41.39], [2.03, 1.91, 40.2], [2.03, 4.84, 40.18], [4.1, 0.42, 38.7], [4.1, 3.4, 38.7], [2.02, 4.84, 37.38], [2.02, 1.91, 37.38], [4.1, 3.38, 35.99], [4.1, 0.44, 35.99], [2.02, 1.91, 34.62], [2.02, 4.84, 34.62], [4.1, 0.44, 33.25], [4.1, 3.37, 33.26], [2.02, 4.85, 31.97], [2.02, 1.91, 31.93], [4.09, 3.34, 30.45], [4.09, 0.44, 30.44], [2.02, 2.0, 29.36], [2.02, 4.76, 29.35]], "relaxed_positions_A": [[0.01, 0.44, 7.25], [2.08, 1.59, 6.6], [2.08, 2.96, 8.7], [0.01, 4.42, 8.87], [0.0, 0.05, 10.93], [2.08, 1.51, 10.84], [2.07, 2.93, 12.94], [0.0, 4.4, 12.94], [0.0, 0.0, 15.02], [2.07, 1.47, 15.02], [2.07, 2.93, 17.09], [0.0, 4.4, 17.09], [0.0, 0.0, 19.16], [2.07, 1.47, 19.16], [2.07, 2.93, 21.23], [0.0, 4.4, 21.23], [4.13, 5.85, 23.33], [2.06, 1.44, 23.27], [2.05, 2.96, 25.3], [4.12, 4.39, 25.4], [4.1, 5.72, 27.58], [2.03, 1.36, 27.24], [4.11, 3.32, 41.4], [4.11, 0.56, 41.4], [2.03, 1.94, 40.2], [2.03, 4.86, 40.19], [4.1, 0.44, 38.7], [4.1, 3.42, 38.7], [2.03, 4.87, 37.38], [2.03, 1.93, 37.39], [4.1, 3.4, 36.0], [4.1, 0.47, 36.0], [2.03, 1.93, 34.62], [2.03, 4.86, 34.62], [4.1, 0.45, 33.24], [4.1, 3.38, 33.25], [2.03, 4.85, 31.99], [2.03, 1.91, 31.9], [4.1, 3.31, 30.44], [4.1, 0.42, 30.43], [2.03, 1.99, 29.33], [2.03, 4.73, 29.38]], "largest_force_eV_per_A": 0.029}, "run_times": ["structure search with the learned potential PET-MAD and D3 (42 atoms): 116 s on 16 vCPUs (AMD EPYC).", "r²SCAN+rVV10 potentials and edges of a bulk crystal in our DFT code (2 atoms): 13 s on 16 vCPUs (Intel Xeon).", "HSE06 band edges of a bulk crystal in our DFT code (2 atoms): 7 s on 16 vCPUs (Intel Xeon).", "r²SCAN+rVV10 relaxation of a slab in our DFT code, 7 runs (20 to 42 atoms): 23 to 120 s each on 16 vCPUs (AMD EPYC, Intel Xeon).", "r²SCAN+rVV10 single point of a slab in our DFT code, 7 runs (20 to 42 atoms): 24 to 151 s each on 16 vCPUs (AMD EPYC)."]}